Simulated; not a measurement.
{"material": "P6₃mc CdSe(10-10) on P6₃/mmc Na₃P(0001)", "family": "junctions of semiconductors and insulators", "design": {"substrate": "Na3P", "film": "CdSe", "fit": 1}, "method": "One abrupt interface between two stoichiometric slabs in vacuum, at 0 K, with the film strained to the substrate. Indices are on the axes of each space group's standard setting. Each crystal was relaxed beforehand in r²SCAN+rVV10 in VASP. The learned potential PET-MAD ranked its faces and endings, and with D3 chose the arrangement, and but for magnetic metals and some other magnets set the film's thinning and inner displacements and each slab's far face, which DFT holds as they are. r²SCAN+rVV10 in our DFT code (PAW, 480 eV, dipole correction) relaxed up to 6 Å on each side of the interface, and the same atoms of each slab alone, for up to three pairs of endings. The values are those of the pair with the highest work of separation less the cost of its two cuts, which is the potential's less what the bare slabs gain in DFT. Band edges are those of the unstrained bulk crystals in HSE06, plus any spin–orbit shift from r²SCAN in VASP, lined up by the atoms' potentials in each slab's middle, and followed to the interface along any field there.", "check_against_measurements": {"summary": "The valence offsets were compared with published measurements on 103 pairs, whatever face was measured, and the conduction offsets on 40, many of them derived from measured gaps. They were 0.91 and 0.93 eV off (root mean square). Half of the valence offsets were within 0.38 eV, but 19 missed by over 1 eV, and the worst by 3.9 eV. Sorted afterwards, those with a face that is said to be made neutral by a partly filled plane, or with a warning of a field, did no better than predicting no change, and those with a gap of over 6 eV were about 1.2 eV off. The work and the dipole are unchecked. About a fifth of the library was added after this comparison: most of its magnets, ordered alloys and semimetals, every crystal of over 24 atoms, and those with Pr, Nd or a noble gas.", "properties": {"valence offset": {"bar": "missed, with a mean error in a change of 0.92 eV, against a bar of 0.35 and 1.76 for predicting no change", "least_change_taken_as_resolved": "0.95 eV"}, "conduction offset": {"bar": "missed, with a mean error in a change of 0.70 eV, against a bar of 0.35 and 1.42 for predicting no change", "least_change_taken_as_resolved": "0.95 eV"}}}, "warnings": ["Nothing tests how far the two crystals would react in time, or whether this interface could be grown. Other faces, endings or oxygen contents can give very different values."], "caution": "Some of these results are doubtful; see the notes after them.", "substrate": {"formula": "Na3P", "space_group": "P6_3/mmc", "lattice_lengths_A": [4.899, 4.899, 8.735], "face": "(0001)", "cells_in_the_ending": 1, "outer_planes_before_relaxing": "Na, NaP at 1.5 Å, Na at 2.9 Å", "on_the_relaxed_bare_face": "each element's outermost atom lies at a depth of 0.0 Å for Na and 1.4 Å for P", "hse06_gap_eV": 1.16, "r2scan_rvv10_gap_without_spin_orbit_coupling_eV": 1.0, "spin_orbit_coupling_included": false, "bare_ionisation_energy_eV": 3.0, "bare_electron_affinity_eV": 1.84}, "film": {"formula": "CdSe", "space_group": "P6_3mc", "lattice_lengths_A": [4.328, 4.328, 7.049], "face": "(10-10)", "cells_in_the_ending": 1, "outer_planes_before_relaxing": "CdSe, CdSe at 1.2 Å", "on_the_relaxed_bare_face": "each element's outermost atom lies at a depth of 0.0 Å for Se and 0.8 Å for Cd", "note": "The lattice lengths are the unstrained crystal's, and the bare levels the strained film's.", "hse06_gap_eV": 1.46, "r2scan_rvv10_gap_without_spin_orbit_coupling_eV": 1.08, "spin_orbit_coupling_included": true, "bare_ionisation_energy_eV": 6.22, "bare_electron_affinity_eV": 4.76}, "fit": "2 cells of CdSe(10-10) on 3 of Na₃P(0001), with [1-213] along [1-100], in 62.4 Å² and 120 atoms; the film is strained by +4.3% and −2.0% in the plane and −0.8% along its normal", "values": {"valence_offset_eV": -0.84, "conduction_offset_eV": -0.54, "work_of_separation_J_per_m2": 0.86, "shortest_distance_across_A": 2.52, "interface_dipole_eV": 2.38, "alignment": "staggered (type II), with the lower conduction edge in CdSe and the higher valence edge in Na₃P"}, "standard_errors": {}, "definitions": {"valence_offset_eV": "The film's valence edge less the substrate's.", "conduction_offset_eV": "The film's conduction edge less the substrate's.", "work_of_separation_J_per_m2": "The energy to part the interface into two relaxed slabs, with the film still strained.", "shortest_distance_across_A": "The shortest distance between an atom of the substrate and one of the film.", "interface_dipole_eV": "How far joining raises the film's levels against the substrate's, from where a common vacuum level puts them."}, "search": ["the learned potential PET-MAD, with D3's dispersion, relaxed 32 placings, and has a work of separation of 0.97 J/m² for this one", "Na₃P ends, before relaxing and in one cell of its face, in Na, NaP at 1.5 Å, Na at 2.9 Å", "CdSe ends, before relaxing and in one cell of its face, in CdSe, CdSe at 1.2 Å"], "other_endings": [], "bonding": "shortest distance across 2.52 Å (Cd–P, the film's atom first); contacts within 1.17 times their covalent radii and 0.7 Å of both atoms' shortest: Cd–P 3.2 per nm² at 2.52–2.55 Å, Se–Na 16.0 per nm² at 2.82–3.32 Å, Cd–Na 6.4 per nm² at 3.03–3.49 Å", "structure": {"cell_A": [[0.0, 8.485, 0.0], [-7.349, -4.243, 0.0], [0.0, 0.0, 60.48]], "symbols": "Na Na P Na Na Na P Na Na Na P Na Na Na P Na Na Na P Na Na Na P Na Na Na P Na Na Na P Na Na Na P Na Na Na P Na Na Na P Na Na Na P Na Na Na P Na Na Na P Na Na Na P Na Na Na P Na Na Na P Na Na Na P Na Cd Se Cd Se Cd Se Cd Se Cd Se Cd Se Cd Se Cd Se Cd Se Cd Se Cd Se Cd Se Cd Se Cd Se Cd Se Cd Se Cd Se Cd Se Cd Se Cd Se Cd Se Cd Se Cd Se Cd Se", "substrate_atoms": 72, "positions_from_the_learned_potential_A": [[-2.45, 1.42, 7.11], [-4.9, 0.0, 8.59], [-4.9, 2.83, 8.53], [-2.46, 1.41, 10.04], [-4.91, 2.83, 11.43], [-4.9, -0.0, 12.9], [-2.45, 1.41, 12.9], [-4.9, 2.83, 14.38], [-2.45, 1.41, 15.8], [-4.9, -0.0, 17.27], [-4.9, 2.83, 17.27], [-2.45, 1.41, 18.74], [-4.9, 2.83, 20.17], [-4.9, -0.0, 21.64], [-2.45, 1.41, 21.64], [-4.9, 2.83, 23.11], [-2.45, 1.41, 24.54], [-4.9, -0.0, 26.01], [-4.9, 2.83, 26.01], [-2.49, 1.46, 27.53], [-4.82, 2.83, 29.23], [-4.83, -0.08, 30.71], [-2.43, 1.43, 30.47], [-5.63, 4.9, 32.57], [-4.9, -2.82, 7.11], [-7.35, 4.24, 8.59], [-0.0, 2.83, 8.53], [-4.91, -2.83, 10.04], [-0.01, 2.83, 11.43], [0.0, 0.0, 12.9], [-4.9, -2.83, 12.9], [-7.35, -1.41, 14.38], [-4.9, -2.83, 15.8], [0.0, 0.0, 17.27], [-7.35, -1.41, 17.27], [-4.9, -2.83, 18.74], [-7.35, -1.41, 20.17], [0.0, 0.0, 21.64], [-4.9, -2.83, 21.64], [-7.35, -1.41, 23.11], [-4.9, -2.83, 24.54], [0.0, 0.0, 26.01], [-7.35, -1.41, 26.01], [-4.92, 5.53, 27.35], [-7.2, -1.3, 28.84], [-0.04, -0.02, 30.05], [-5.0, -2.82, 30.03], [-0.1, 2.87, 31.75], [-7.35, 1.42, 7.11], [-2.45, 4.24, 8.59], [-2.45, -1.41, 8.53], [-0.01, 5.65, 10.04], [-2.46, -1.41, 11.43], [-2.45, 4.24, 12.9], [0.0, 5.66, 12.9], [-2.45, 7.07, 14.38], [0.0, 5.66, 15.8], [-2.45, 4.24, 17.27], [-2.45, 7.07, 17.27], [0.0, 5.66, 18.74], [-2.45, 7.07, 20.17], [-2.45, 4.24, 21.64], [0.0, 5.66, 21.64], [-2.45, 7.07, 23.11], [0.0, 5.66, 24.54], [-2.45, 4.24, 26.01], [-2.45, 7.07, 26.01], [-7.27, 1.52, 27.45], [-2.64, 6.94, 28.95], [-2.58, 4.36, 30.76], [-7.3, 1.42, 30.27], [-2.33, -1.18, 32.33], [-2.07, 3.81, 52.55], [-3.27, 1.74, 53.37], [-5.48, 2.15, 52.03], [-6.87, -0.26, 51.95], [-7.33, -1.07, 49.44], [-1.33, 0.85, 49.51], [-3.64, 1.09, 48.25], [-4.99, -1.25, 48.24], [-1.8, 4.27, 45.77], [-3.15, 1.94, 45.78], [-5.48, 2.15, 44.53], [-6.82, -0.18, 44.52], [-7.32, -1.04, 42.05], [-1.32, 0.88, 42.06], [-3.64, 1.09, 40.81], [-4.99, -1.25, 40.8], [-1.8, 4.27, 38.34], [-3.15, 1.94, 38.34], [-5.44, 2.2, 37.03], [-6.8, -0.11, 37.23], [-7.34, -1.21, 34.97], [-1.04, 0.66, 34.42], [-2.98, 1.86, 32.94], [-5.03, -0.97, 33.61], [-5.74, -2.55, 52.55], [-6.94, 3.86, 53.37], [-1.81, 0.03, 52.03], [-3.19, 6.11, 51.95], [-3.66, 5.29, 49.44], [-5.0, 2.97, 49.51], [-7.32, 3.21, 48.25], [-1.31, 5.12, 48.24], [-5.48, -2.1, 45.77], [-6.83, 4.06, 45.78], [-1.81, 0.02, 44.53], [-3.15, 6.18, 44.52], [-3.64, 5.33, 42.05], [-4.99, 3.0, 42.06], [-7.32, 3.21, 40.81], [-1.31, 5.12, 40.8], [-5.48, -2.1, 38.34], [-6.83, 4.06, 38.34], [-1.74, 0.15, 36.94], [-3.09, 6.29, 37.24], [-3.8, 5.5, 34.91], [-4.98, 2.89, 34.43], [-6.71, 1.71, 32.71], [-1.67, 4.67, 33.57]], "relaxed_positions_A": [[-2.45, 1.42, 7.11], [-4.9, 0.0, 8.59], [-4.9, 2.83, 8.53], [-2.46, 1.41, 10.04], [-4.91, 2.83, 11.43], [-4.9, 0.0, 12.9], [-2.45, 1.41, 12.9], [-4.9, 2.83, 14.38], [-2.45, 1.41, 15.8], [-4.9, 0.0, 17.27], [-4.9, 2.83, 17.27], [-2.45, 1.41, 18.74], [-4.9, 2.83, 20.17], [-4.9, 0.0, 21.64], [-2.45, 1.41, 21.64], [-4.9, 2.83, 23.11], [-2.45, 1.41, 24.54], [-4.9, 0.0, 26.01], [-4.9, 2.83, 26.01], [-2.5, 1.46, 27.53], [-4.83, 2.84, 29.23], [-4.83, -0.07, 30.72], [-2.43, 1.44, 30.51], [-5.64, 4.89, 32.6], [-4.9, -2.82, 7.11], [-7.35, 4.24, 8.59], [-0.0, 2.83, 8.53], [-4.91, -2.83, 10.04], [-0.01, 2.83, 11.43], [0.0, 0.0, 12.9], [-4.9, -2.83, 12.9], [-7.35, -1.41, 14.38], [-4.9, -2.83, 15.8], [0.0, 0.0, 17.27], [-7.35, -1.41, 17.27], [-4.9, -2.83, 18.74], [-7.35, -1.41, 20.17], [0.0, 0.0, 21.64], [-4.9, -2.83, 21.64], [-7.35, -1.41, 23.11], [-4.9, -2.83, 24.54], [0.0, 0.0, 26.01], [-7.35, -1.41, 26.01], [-4.93, 5.54, 27.35], [-7.19, -1.29, 28.82], [-0.06, -0.01, 30.04], [-5.02, -2.8, 30.06], [-0.09, 2.88, 31.74], [-7.35, 1.42, 7.11], [-2.45, 4.24, 8.59], [-2.45, -1.41, 8.53], [-0.01, 5.65, 10.04], [-2.46, -1.41, 11.43], [-2.45, 4.24, 12.9], [0.0, 5.66, 12.9], [-2.45, 7.07, 14.38], [0.0, 5.66, 15.8], [-2.45, 4.24, 17.27], [-2.45, 7.07, 17.27], [0.0, 5.66, 18.74], [-2.45, 7.07, 20.17], [-2.45, 4.24, 21.64], [0.0, 5.66, 21.64], [-2.45, 7.07, 23.11], [0.0, 5.66, 24.54], [-2.45, 4.24, 26.01], [-2.45, 7.07, 26.01], [-7.27, 1.52, 27.44], [-2.66, 6.94, 28.93], [-2.6, 4.37, 30.77], [-7.31, 1.43, 30.31], [-2.32, -1.19, 32.32], [-2.08, 3.77, 52.56], [-3.29, 1.7, 53.38], [-5.5, 2.11, 52.04], [-6.89, -0.3, 51.96], [-7.35, -1.11, 49.46], [-1.35, 0.81, 49.53], [-3.66, 1.05, 48.26], [-5.0, -1.28, 48.25], [-1.82, 4.23, 45.79], [-3.17, 1.9, 45.79], [-5.5, 2.11, 44.54], [-6.84, -0.22, 44.54], [-7.33, -1.08, 42.07], [-1.33, 0.84, 42.08], [-3.66, 1.05, 40.82], [-5.0, -1.28, 40.82], [-1.82, 4.23, 38.35], [-3.17, 1.9, 38.36], [-5.45, 2.18, 37.01], [-6.8, -0.13, 37.27], [-7.34, -1.22, 34.99], [-1.04, 0.64, 34.45], [-2.97, 1.87, 32.97], [-5.02, -0.96, 33.67], [-5.76, -2.59, 52.56], [-6.96, 3.83, 53.38], [-1.83, -0.01, 52.04], [-3.21, 6.07, 51.96], [-3.68, 5.26, 49.46], [-5.02, 2.94, 49.53], [-7.34, 3.17, 48.26], [-1.33, 5.08, 48.25], [-5.5, -2.14, 45.79], [-6.84, 4.02, 45.79], [-1.83, -0.01, 44.54], [-3.17, 6.14, 44.54], [-3.66, 5.29, 42.07], [-5.01, 2.96, 42.08], [-7.34, 3.17, 40.82], [-1.33, 5.08, 40.82], [-5.5, -2.14, 38.35], [-6.84, 4.02, 38.36], [-1.76, 0.12, 36.94], [-3.1, 6.27, 37.29], [-3.79, 5.49, 34.92], [-4.97, 2.88, 34.46], [-6.7, 1.71, 32.73], [-1.65, 4.66, 33.61]], "largest_force_eV_per_A": 0.034}, "notes_on_the_results": {"warnings": ["The joined cell has rearranged, moving an atom of Na in Na₃P by 2.3 Å and an atom of Cd in CdSe by 1.7 Å, and another search could end elsewhere."]}, "run_times": ["structure search with the learned potential PET-MAD and D3 (120 atoms): 207 s on 16 vCPUs (AMD EPYC).", "r²SCAN+rVV10 potentials and edges of a bulk crystal in our DFT code, 2 runs (4 to 8 atoms): 6 to 24 s each on 16 vCPUs (AMD EPYC, Intel Xeon).", "HSE06 band edges of a bulk crystal in our DFT code, 2 runs (4 to 8 atoms): 6 to 26 s each on 16 vCPUs (AMD EPYC, Intel Xeon).", "r²SCAN+rVV10 relaxation of a slab in our DFT code, 3 runs (48 to 120 atoms): 48 to 346 s each on 16 vCPUs (Intel Xeon).", "r²SCAN+rVV10 single point of a slab in our DFT code, 3 runs (48 to 120 atoms): 77 to 299 s each on 16 vCPUs (Intel Xeon)."]}